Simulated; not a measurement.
{"formula": "K2Be5As4", "space_group": "Cmcm", "property": "band gap", "method": {"name": "HSE06, without phonons or spin–orbit coupling, but for the values that name the coupling", "program": "dft", "known_error": "In our tests on 150 semiconductors to which it gave 1 to 4 eV, HSE06 missed the measured gap by 0.3 eV on average, and was up to about 1 eV too narrow in ionic ones."}, "notes": ["HSE06's band edges were sought on its k-mesh, at points where the ground state's bands lie at or near their edges, and where its own levels pointed to a narrower gap. So a place that symmetry doesn't fix is usually taken from those bands, and is only rough.", "In our tests on 16 gaps under 4 eV, HSE06 with the coupling was 0.2 eV narrower than measured on average, and it can be 1 eV narrower in an ionic crystal.", "Coordinates of k are in the reciprocal axes of the conventional cell."], "values": {"band_gap_eV": 1.81, "gap_type": "indirect", "valence_top_at": "near k = (0.33, 0, 0)", "conduction_bottom_at": "zone-boundary point k = (1, 0, 0)", "least_direct_gap_eV": 2.1, "least_direct_gap_at": "zone-boundary point k = (1, 0, 0)", "band_gap_with_spin_orbit_eV": 1.76}, "structure": {"cell": {"a": 10.719, "b": 6.43, "c": 10.782}, "sites": [["K", "8e", 0.2229, 0, 0], ["Be", "4c", 0, 0.0056, 0.25], ["Be", "8f", 0, 0.3516, 0.6142], ["Be", "8g", 0.1354, 0.3952, 0.25], ["As", "8f", 0, 0.2793, 0.0975], ["As", "8g", 0.1578, 0.7623, 0.25]], "relaxed_in": "r²SCAN", "starting_structure": "a guess, made by putting other elements into another crystal's structure, and relaxing or resizing it with learned potentials"}, "ground_state": {"method": "r²SCAN", "program": "dft", "energy_above_hull_meV_per_atom": 42, "band_gap_eV": 1.56, "magnetic_order": "none"}, "notes_on_the_results": {"notes": ["The gap with spin–orbit coupling is HSE06's, less the 0.05 eV that the coupling takes from the gap in r²SCAN on this structure."]}, "run_times": {"this_property": ["HSE06 single point with band energies (22 atoms, 32 k-points, bands at 3 k-points): 25 s on 16 vCPUs (Intel Xeon).", "r²SCAN+SOC single point with band energies (22 atoms, 32 k-points, with a search for the band edges over many further k-points): 10 s on 16 vCPUs (AMD EPYC).", "Together these used 9.3 vCPU-minutes.", "Of these, the runs added for a study of the band edges with spin–orbit coupling (methods run: r²SCAN+SOC) used 2.7 vCPU-minutes.", "A calculation may also rest on runs that weren't added for it."]}}